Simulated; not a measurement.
{"material": "R-3m RbErO₂(10-14) on F-43m GaSb(110)", "family": "junctions of semiconductors and insulators", "design": {"substrate": "GaSb", "film": "RbErO2", "fit": 1}, "method": "One abrupt interface between two stoichiometric slabs in vacuum, at 0 K, with the film strained to the substrate. Indices are on the axes of each space group's standard setting. Each crystal was relaxed beforehand in r²SCAN+rVV10 in VASP. The learned potential PET-MAD ranked its faces and endings, and with D3 chose the arrangement, and but for magnetic metals and some other magnets set the film's thinning and inner displacements and each slab's far face, which DFT holds as they are. r²SCAN+rVV10 in our DFT code (PAW, 480 eV, dipole correction) relaxed up to 6 Å on each side of the interface, and the same atoms of each slab alone, for up to three pairs of endings. The values are those of the pair with the highest work of separation less the cost of its two cuts, which is the potential's less what the bare slabs gain in DFT. Band edges are those of the unstrained bulk crystals in HSE06, plus any spin–orbit shift from r²SCAN in VASP, lined up by the atoms' potentials in each slab's middle, and followed to the interface along any field there.", "check_against_measurements": {"summary": "The valence offsets were compared with published measurements on 103 pairs, whatever face was measured, and the conduction offsets on 40, many of them derived from measured gaps. They were 0.91 and 0.93 eV off (root mean square). Half of the valence offsets were within 0.38 eV, but 19 missed by over 1 eV, and the worst by 3.9 eV. Sorted afterwards, those with a face that is said to be made neutral by a partly filled plane, or with a warning of a field, did no better than predicting no change, and those with a gap of over 6 eV were about 1.2 eV off. The work and the dipole are unchecked. About a fifth of the library was added after this comparison: most of its magnets, ordered alloys and semimetals, every crystal of over 24 atoms, and those with Pr, Nd or a noble gas.", "properties": {"valence offset": {"bar": "missed, with a mean error in a change of 0.92 eV, against a bar of 0.35 and 1.76 for predicting no change", "least_change_taken_as_resolved": "0.95 eV"}, "conduction offset": {"bar": "missed, with a mean error in a change of 0.70 eV, against a bar of 0.35 and 1.42 for predicting no change", "least_change_taken_as_resolved": "0.95 eV"}}}, "known_limit": "Where our DFT code holds a lanthanide's 4f shell in the core, it uses pslibrary's PAW files with an added f projector. That projector was set by agreement with VASP, so a repeat in VASP isn't wholly independent. Our DFT code often warns that a k-mesh, which is shifted off Γ, lacks the crystal's symmetry. For 107 bulk crystals with that warning, the HSE06 gaps were within 0.1 eV of VASP's. Its effect on the slabs is untested.", "warnings": ["The 4f electrons of Er are held in the core, as for a trivalent atom, by pslibrary's PAW files with an added f projector that was set by agreement with VASP.", "Nothing tests how far the two crystals would react in time, or whether this interface could be grown. Other faces, endings or oxygen contents can give very different values."], "substrate": {"formula": "GaSb", "space_group": "F-43m", "lattice_lengths_A": [6.11, 6.11, 6.11], "face": "(110)", "cells_in_the_ending": 1, "outer_planes_before_relaxing": "GaSb, GaSb at 2.2 Å", "on_the_relaxed_bare_face": "each element's outermost atom lies at a depth of 0.0 Å for Sb and 0.8 Å for Ga", "hse06_gap_eV": 0.61, "r2scan_rvv10_gap_without_spin_orbit_coupling_eV": 0.49, "spin_orbit_coupling_included": true, "bare_ionisation_energy_eV": 4.57, "bare_electron_affinity_eV": 3.95}, "film": {"formula": "RbErO2", "space_group": "R-3m", "lattice_lengths_A": [3.425, 3.425, 19.4], "face": "(10-14)", "cells_in_the_ending": 1, "outer_planes_before_relaxing": "RbErO, O at 0.5 Å, RbErO at 2.7 Å", "on_the_relaxed_bare_face": "each element's outermost atom lies at a depth of 0.0 Å for Rb, 0.3 Å for O and 0.5 Å for Er", "note": "The lattice lengths are the unstrained crystal's, and the bare levels the strained film's.", "hse06_gap_eV": 5.09, "r2scan_rvv10_gap_without_spin_orbit_coupling_eV": 4.09, "spin_orbit_coupling_included": true, "bare_ionisation_energy_eV": 4.76, "bare_electron_affinity_eV": -0.33}, "fit": "3 cells of RbErO₂(10-14) on 3 of GaSb(110), with [20-2-1] along [1-1-2], in 79.2 Å² and 162 atoms; the film is strained by +3.0% and −1.3% in the plane and −0.1% along its normal", "values": {"valence_offset_eV": -2.4, "conduction_offset_eV": 2.08, "work_of_separation_J_per_m2": 0.49, "shortest_distance_across_A": 1.87, "interface_dipole_eV": -2.21, "alignment": "straddling (type I), with the lower conduction edge in GaSb and the higher valence edge in GaSb"}, "standard_errors": {}, "definitions": {"valence_offset_eV": "The film's valence edge less the substrate's.", "conduction_offset_eV": "The film's conduction edge less the substrate's.", "work_of_separation_J_per_m2": "The energy to part the interface into two relaxed slabs, with the film still strained.", "shortest_distance_across_A": "The shortest distance between an atom of the substrate and one of the film.", "interface_dipole_eV": "How far joining raises the film's levels against the substrate's, from where a common vacuum level puts them."}, "search": ["the learned potential PET-MAD, with D3's dispersion, relaxed 32 placings, and has a work of separation of 0.51 J/m² for this one", "GaSb ends, before relaxing and in one cell of its face, in GaSb, GaSb at 2.2 Å", "RbErO₂ ends, before relaxing and in one cell of its face, in RbErO, O at 0.5 Å, RbErO at 2.7 Å", "the potential has no spin, and was given Y in place of Er"], "other_endings": [], "bonding": "shortest distance across 1.87 Å (O–Ga, the film's atom first); contacts within 1.17 times their covalent radii and 0.7 Å of both atoms' shortest: O–Ga 1.3 per nm² at 1.87 Å, Rb–Sb 3.8 per nm² at 3.41–3.98 Å, Er–Sb 2.5 per nm² at 3.65–3.66 Å, Rb–Ga 1.3 per nm² at 3.80 Å", "structure": {"cell_A": [[4.32, 6.11, 0.0], [-8.64, 6.11, 0.0], [0.0, 0.0, 57.6]], "symbols": "Ga Sb Ga Sb Ga Sb Ga Sb Ga Sb Ga Sb Ga Sb Ga Sb Ga Sb Ga Sb Ga Sb Ga Sb Ga Sb Ga Sb Ga Sb Ga Sb Ga Sb Ga Sb Ga Sb Ga Sb Ga Sb Ga Sb Ga Sb Ga Sb Ga Sb Ga Sb Ga Sb Ga Sb Ga Sb Ga Sb Ga Sb Ga Sb Ga Sb O Rb Er O O Rb Er O O Rb Er O O Rb Er O O Rb Er O O Rb Er O O Rb Er O O Rb Er O O Rb Er O O Rb Er O O Rb Er O O Rb Er O O Rb Er O O Rb Er O O Rb Er O O Rb Er O O Rb Er O O Rb Er O O Rb Er O O Rb Er O O Rb Er O O Rb Er O O Rb Er O O Rb Er O", "substrate_atoms": 66, "positions_from_the_learned_potential_A": [[-0.01, 6.57, 7.9], [-2.17, 7.85, 7.12], [-2.16, 9.14, 9.46], [-4.32, 4.57, 9.59], [-4.32, 6.12, 11.73], [-2.16, 7.66, 11.7], [-2.16, 9.16, 13.88], [-4.32, 10.69, 13.88], [-4.32, 6.11, 16.04], [-2.16, 7.64, 16.04], [-2.16, 9.16, 18.2], [-4.32, 10.69, 18.2], [-4.32, 6.11, 20.36], [-2.16, 7.64, 20.36], [-2.16, 9.16, 22.52], [-4.32, 10.69, 22.52], [-4.3, 6.07, 24.75], [-2.16, 7.65, 24.67], [-2.12, 9.22, 26.8], [-4.35, 10.67, 26.81], [-4.22, 6.19, 29.37], [-2.11, 7.84, 29.01], [-4.33, 6.57, 7.9], [-6.49, 7.85, 7.12], [-6.48, 9.14, 9.46], [-4.32, 10.68, 9.59], [0.0, 0.01, 11.73], [-6.48, 7.66, 11.7], [-6.48, 9.16, 13.88], [0.0, 4.58, 13.88], [0.0, 0.0, 16.04], [-6.48, 7.64, 16.04], [2.16, 3.05, 18.2], [0.0, 4.58, 18.2], [0.0, 0.0, 20.36], [-6.48, 7.64, 20.36], [-6.48, 9.16, 22.52], [0.0, 4.58, 22.52], [4.3, 6.12, 24.66], [-6.47, 7.6, 24.64], [-6.44, 9.0, 26.85], [0.02, 4.46, 26.75], [0.03, 0.44, 28.5], [-6.48, 7.84, 29.24], [-0.01, 0.46, 7.9], [-2.17, 1.74, 7.12], [-2.16, 3.03, 9.46], [0.0, 4.57, 9.59], [0.0, 6.12, 11.73], [-2.16, 1.55, 11.7], [-2.16, 3.05, 13.88], [-4.32, 4.58, 13.88], [0.0, 6.11, 16.04], [2.16, 7.64, 16.04], [-2.16, 3.05, 18.2], [-4.32, 4.58, 18.2], [0.0, 6.11, 20.36], [2.16, 7.64, 20.36], [-2.16, 3.05, 22.52], [-4.32, 4.58, 22.52], [-0.01, 6.11, 24.66], [-2.18, 1.54, 24.69], [-2.24, 3.06, 26.87], [-4.32, 4.67, 27.04], [-0.02, 6.48, 28.35], [-2.22, 1.66, 29.17], [-4.49, 7.92, 50.17], [-4.4, 5.0, 50.48], [-2.26, 8.02, 49.9], [0.07, 8.27, 49.78], [-2.17, 8.15, 47.73], [-4.95, 7.27, 47.51], [-2.73, 10.41, 47.51], [-4.79, 4.45, 47.21], [-2.72, 10.41, 45.17], [-2.61, 7.55, 44.91], [-4.77, 4.49, 44.91], [-2.5, 4.68, 44.65], [-4.71, 4.53, 42.64], [-3.16, 9.81, 42.38], [-5.33, 6.76, 42.38], [-3.06, 6.95, 42.12], [-5.27, 6.8, 40.11], [-5.16, 3.93, 39.85], [-3.01, 6.99, 39.85], [-0.74, 7.18, 39.59], [-2.95, 7.03, 37.59], [-5.72, 6.2, 37.33], [-3.56, 9.25, 37.32], [-1.3, 9.44, 37.06], [-3.55, 9.28, 35.02], [-3.38, 6.48, 34.65], [-1.26, 9.46, 34.72], [-3.28, 3.59, 34.39], [-1.21, 9.54, 32.52], [-3.99, 8.79, 31.87], [-6.23, 5.63, 32.23], [-4.1, 5.58, 31.15], [-1.61, 5.89, 50.17], [-1.52, 2.97, 50.48], [0.62, 5.98, 49.9], [2.96, 6.23, 49.78], [0.71, 6.11, 47.73], [-2.07, 5.23, 47.51], [0.15, 8.38, 47.51], [-1.91, 2.41, 47.21], [0.16, 8.38, 45.17], [0.27, 5.51, 44.91], [-1.89, 2.46, 44.91], [0.38, 2.64, 44.65], [-1.83, 2.49, 42.64], [-0.28, 7.77, 42.38], [-2.45, 4.72, 42.38], [-0.18, 4.91, 42.12], [-2.39, 4.76, 40.11], [-2.28, 1.89, 39.85], [-0.13, 4.95, 39.85], [2.14, 5.14, 39.59], [-0.07, 4.99, 37.59], [-2.84, 4.16, 37.33], [-0.68, 7.22, 37.32], [1.58, 7.4, 37.06], [-0.68, 7.25, 35.02], [-0.49, 4.39, 34.72], [1.61, 7.4, 34.74], [-0.42, 1.49, 34.49], [1.63, 7.46, 32.5], [-1.02, 6.62, 31.99], [-3.22, 3.47, 32.16], [-1.03, 3.75, 32.12], [1.27, 3.85, 50.17], [-7.28, 7.04, 50.48], [-5.14, 10.05, 49.9], [-2.81, 10.31, 49.78], [-5.05, 10.18, 47.73], [0.81, 3.19, 47.51], [3.03, 6.34, 47.51], [-7.67, 6.48, 47.21], [3.04, 6.34, 45.17], [-5.49, 9.58, 44.91], [-7.65, 6.53, 44.91], [-5.38, 6.72, 44.65], [-7.59, 6.57, 42.64], [2.6, 5.74, 42.38], [0.43, 2.69, 42.38], [-5.94, 8.98, 42.12], [0.49, 2.72, 40.11], [-8.04, 5.97, 39.85], [-5.89, 9.02, 39.85], [-3.62, 9.21, 39.59], [-5.83, 9.06, 37.59], [0.04, 2.12, 37.33], [2.2, 5.18, 37.32], [-4.18, 11.48, 37.06], [2.22, 5.22, 35.03], [-6.29, 8.5, 34.76], [-4.17, 11.48, 34.73], [-6.14, 5.58, 34.44], [-4.12, 11.54, 32.44], [1.82, 4.67, 31.58], [-0.31, 1.64, 32.29], [-6.73, 7.78, 32.25]], "relaxed_positions_A": [[-0.01, 6.57, 7.9], [-2.17, 7.85, 7.12], [-2.16, 9.14, 9.46], [-4.32, 4.57, 9.59], [-4.32, 6.12, 11.73], [-2.16, 7.66, 11.7], [-2.16, 9.16, 13.88], [-4.32, 10.69, 13.88], [-4.32, 6.11, 16.04], [-2.16, 7.64, 16.04], [-2.16, 9.16, 18.2], [-4.32, 10.69, 18.2], [-4.32, 6.11, 20.36], [-2.16, 7.64, 20.36], [-2.16, 9.16, 22.52], [-4.32, 10.69, 22.52], [-4.3, 6.06, 24.76], [-2.16, 7.64, 24.67], [-2.11, 9.2, 26.79], [-4.33, 10.65, 26.82], [-4.22, 6.19, 29.4], [-2.12, 7.84, 29.03], [-4.33, 6.57, 7.9], [-6.49, 7.85, 7.12], [-6.48, 9.14, 9.46], [-4.32, 10.68, 9.59], [0.0, 0.01, 11.73], [-6.48, 7.66, 11.7], [-6.48, 9.16, 13.88], [0.0, 4.58, 13.88], [0.0, 0.0, 16.04], [-6.48, 7.64, 16.04], [2.16, 3.05, 18.2], [0.0, 4.58, 18.2], [0.0, 0.0, 20.36], [-6.48, 7.64, 20.36], [-6.48, 9.16, 22.52], [0.0, 4.58, 22.52], [4.31, 6.12, 24.67], [-6.46, 7.6, 24.64], [-6.44, 9.0, 26.86], [0.03, 4.46, 26.78], [0.04, 0.43, 28.52], [-6.45, 7.84, 29.24], [-0.01, 0.46, 7.9], [-2.17, 1.74, 7.12], [-2.16, 3.03, 9.46], [0.0, 4.57, 9.59], [0.0, 6.12, 11.73], [-2.16, 1.55, 11.7], [-2.16, 3.05, 13.88], [-4.32, 4.58, 13.88], [0.0, 6.11, 16.04], [2.16, 7.64, 16.04], [-2.16, 3.05, 18.2], [-4.32, 4.58, 18.2], [0.0, 6.11, 20.36], [2.16, 7.64, 20.36], [-2.16, 3.05, 22.52], [-4.32, 4.58, 22.52], [0.0, 6.11, 24.67], [-2.17, 1.54, 24.69], [-2.24, 3.08, 26.84], [-4.33, 4.68, 27.06], [0.01, 6.5, 28.37], [-2.18, 1.71, 29.15], [-4.49, 7.95, 50.07], [-4.39, 5.03, 50.37], [-2.26, 8.05, 49.79], [0.08, 8.3, 49.67], [-2.17, 8.17, 47.63], [-4.95, 7.29, 47.41], [-2.73, 10.44, 47.4], [-4.78, 4.47, 47.11], [-2.71, 10.44, 45.07], [-2.6, 7.57, 44.81], [-4.77, 4.52, 44.81], [-2.5, 4.71, 44.55], [-4.71, 4.56, 42.54], [-3.16, 9.84, 42.28], [-5.33, 6.79, 42.28], [-3.06, 6.97, 42.02], [-5.27, 6.82, 40.01], [-5.16, 3.96, 39.75], [-3.0, 7.01, 39.75], [-0.74, 7.2, 39.49], [-2.95, 7.05, 37.48], [-5.72, 6.22, 37.22], [-3.56, 9.28, 37.22], [-1.3, 9.47, 36.96], [-3.54, 9.32, 34.96], [-3.39, 6.5, 34.64], [-1.26, 9.48, 34.68], [-3.3, 3.58, 34.36], [-1.21, 9.56, 32.51], [-4.0, 8.81, 31.88], [-6.25, 5.63, 32.25], [-4.12, 5.59, 31.17], [-1.61, 5.91, 50.07], [-1.51, 2.99, 50.37], [0.62, 6.01, 49.79], [2.96, 6.26, 49.67], [0.71, 6.14, 47.63], [-2.07, 5.26, 47.41], [0.15, 8.4, 47.4], [-1.9, 2.44, 47.11], [0.17, 8.4, 45.07], [0.28, 5.54, 44.81], [-1.89, 2.48, 44.81], [0.38, 2.67, 44.55], [-1.83, 2.52, 42.54], [-0.28, 7.8, 42.28], [-2.45, 4.75, 42.28], [-0.18, 4.94, 42.02], [-2.39, 4.79, 40.01], [-2.28, 1.92, 39.75], [-0.12, 4.98, 39.75], [2.14, 5.17, 39.49], [-0.07, 5.02, 37.48], [-2.84, 4.19, 37.22], [-0.68, 7.24, 37.22], [1.58, 7.43, 36.96], [-0.67, 7.28, 34.96], [-0.49, 4.41, 34.68], [1.6, 7.42, 34.7], [-0.44, 1.49, 34.45], [1.62, 7.48, 32.49], [-1.03, 6.62, 32.02], [-3.23, 3.47, 32.18], [-1.05, 3.71, 32.13], [1.27, 3.88, 50.07], [-7.27, 7.07, 50.37], [-5.14, 10.08, 49.79], [-2.8, 10.33, 49.67], [-5.05, 10.21, 47.63], [0.81, 3.22, 47.41], [3.03, 6.37, 47.4], [-7.66, 6.51, 47.11], [3.05, 6.37, 45.07], [-5.48, 9.61, 44.81], [-7.65, 6.56, 44.81], [-5.38, 6.74, 44.55], [-7.59, 6.59, 42.54], [2.6, 5.77, 42.28], [0.43, 2.71, 42.28], [-5.94, 9.01, 42.02], [0.49, 2.75, 40.01], [-8.04, 5.99, 39.75], [-5.88, 9.05, 39.75], [-3.62, 9.24, 39.49], [-5.83, 9.09, 37.48], [0.04, 2.15, 37.22], [2.2, 5.21, 37.22], [-4.18, 11.5, 36.96], [2.23, 5.26, 34.98], [-6.29, 8.52, 34.71], [-4.18, 11.49, 34.69], [-6.16, 5.59, 34.4], [-4.12, 11.56, 32.42], [1.78, 4.67, 31.55], [-0.35, 1.63, 32.3], [-6.78, 7.76, 32.23]], "largest_force_eV_per_A": 0.052}, "notes_on_the_results": {"warnings": ["In the slab of RbErO₂, the elements' potentials have shifted from the bulk's by amounts that differ by 0.34 eV, and their mean places its edges."]}, "run_times": ["structure search with the learned potential PET-MAD and D3 (162 atoms): 260 s on 16 vCPUs (AMD EPYC).", "r²SCAN+rVV10 potentials and edges of a bulk crystal in our DFT code, 2 runs (2 to 4 atoms): 4 to 5 s each on 16 vCPUs (AMD EPYC).", "HSE06 band edges of a bulk crystal in our DFT code (2 atoms): 8 s on 16 vCPUs (AMD EPYC).", "HSE06 band edges of a bulk crystal in our DFT code (4 atoms): 30 s on 16 vCPUs (Intel Xeon).", "r²SCAN+rVV10 relaxation of a slab in our DFT code, 3 runs (66 to 162 atoms): 118 to 904 s each on 16 vCPUs (AMD EPYC, Intel Xeon).", "r²SCAN+rVV10 single point of a slab in our DFT code, 3 runs (66 to 162 atoms): 94 to 599 s each on 16 vCPUs (Intel Xeon)."]}